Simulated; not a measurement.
{"formula": "Ag2PO4", "space_group": "Fddd", "property": "Bader charges", "method": {"name": "r²SCAN, with Bader's analysis of the density", "program": "our DFT code", "known_error": "In our tests on over 100 crystals, our DFT code's and VASP's mean charges of an element differed by 0.01 e in the median, and by about 0.3 e at most, in perchlorates, where our DFT code's match a calculation with all the electrons."}, "notes": ["A Bader charge is not an oxidation state: in a salt it's usually smaller, and in an alloy it also counts how the atoms share the space.", "Our own script averages the atoms' charges, and gives any maximum of the density on a bond between two like atoms of a non-metal or metalloid to those atoms.", "Electrons between the atoms, as in an electride, count as an atom's unless the density has a maximum there.", "The remaining notes are on the crystal's structure and ground state.", "Without a U, r²SCAN can turn an insulating oxide or halide with moments into a metal.", "r²SCAN can give a metal moments that are too large, or that the real one lacks, and can choose the wrong order."], "values": {"mean_charges_e": {"Ag": 0.91, "P": 3.84, "O": -1.42}, "mean_basin_volumes_Å3": {"Ag": 16.9, "P": 2.9, "O": 13.3}}, "structure": {"origin_choice": 2, "cell": {"a": 5.705, "b": 10.519, "c": 11.965}, "sites": [["Ag", "16f", 0.125, 0.4369, 0.125], ["P", "8a", 0.125, 0.125, 0.125], ["O", "32h", 0.0272, 0.2873, 0.4493]], "relaxed_in": "r²SCAN", "starting_structure": "a guess, made by putting other elements into another crystal's structure, and relaxing or resizing it with learned potentials"}, "ground_state": {"method": "r²SCAN", "program": "our DFT code", "energy_above_hull_meV_per_atom": 0, "magnetic_order": "ferromagnetic"}, "run_times": {"this_property": ["Our DFT code, r²SCAN single point with Bader charges (14 atoms, 500 k-points, spin-polarised): 31 s on 16 vCPUs (AMD EPYC)."]}}